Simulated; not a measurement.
{"property": "how strain changes a point defect's energies", "host": "zircon-type ZrSiO4", "formula": "ZrSiO4", "defect": "F on a site of O paired with N on a site of O", "symbol": "F_O–N_O", "method": "Plane-wave PAW DFT, in a supercell of 180 sites with one k-point away from Γ, Gaussian smearing of 0.01 eV and no symmetry, at 0 K and without vibrations, dispersion or spin–orbit coupling. Each charge starts from its own lowest site, structure and spin, which a search of many sites, rebonded shapes and random moves had found in r²SCAN and HSE06, without strain and with an older build. HSE06 relaxed the atoms to 0.005 eV/Å without strain, and to 0.01 at each strain of the series. DD-r²SCAN and r²SCAN each moved the atoms again, without strain. Each method has its own lattice and elastic constants, and its cutoff's middle is 510 eV in HSE06, 570 eV in DD-r²SCAN and 570 eV in r²SCAN. DD-r²SCAN is a dielectric-dependent global hybrid on r²SCAN, whose 25.7% of exact exchange is the inverse of r²SCAN's optical permittivity. Each relaxed cell was searched for lower electronic states, with an open shell's net spin held. A strained one starts from the unstrained structure and magnetic order, so another form may come lower under strain. Dipoles come from the stress less the perfect supercell's, averaged over the defect's own symmetry. Charged formation energies have Kumagai and Oba's correction, with r²SCAN's static permittivity and its slope in the strain. Their dipoles take the band edge's own slope, in place of the program's estimated offset.", "known_error": "Against measurements, and as a share of their mean size, HSE06 missed the volumes of 12 dopants in Si, Ge, GaAs and diamond by 20% on average, the pressure shifts of 16 levels in Si, Ge, GaAs and InP by 19%, and the traceless dipoles of 6 defects in Si and diamond by 26%, with every clear sign right. Most of those levels' shifts are largely the band's own. No other host was checked, and so no oxide or nitride.", "definitions": "Strain and stress are positive in tension. The conventional cell's a lies along x and its b in the plane of x and y, and tensors are listed as xx, yy, zz, yz, xz and xy. The elastic dipole is minus the formation energy's slope in the strain, with the atoms' chemical potentials fixed. The relaxation volume is that energy's slope in the pressure, where 1 Å³ is 6.24 meV/GPa. It's the crystal's change of volume at a fixed number of sites. An atom's listed neighbours are only its nearest, and may leave out bonds that are over about a tenth longer. A charged defect's values depend on where its electrons go, and have the Fermi level tied to the valence band's top unless they name the conduction band. Where a strain splits either edge, dipoles and slopes take its mean, while the series takes the highest valence state and the lowest conduction one. Under biaxial strain the crystal is a film on the named plane with a free face, and under uniaxial stress a bar along the named direction with free sides, both by linear elasticity. Slopes are for the printed orientation under each equivalent plane or direction. The series takes at each sign the one that lowers the energy most, as if the defect could turn. Each charge is oriented and turned by itself, so the difference of two charges' printed slopes needn't be a level's. The values hold only for the printed form and its copies under the host's symmetry. Any form on an unlike site or along an unlike bond wasn't strained, though it can lie close in energy and have slopes of the other sign.", "notes": ["By the search it can also take the charge -2, +2 and +5, at which it wasn't strained.", "All the methods share a supercell and k-point that needn't have the host's symmetry. Where an unpaired electron has nearly equal orbitals to choose from, that can pick one or turn the dipole."], "host_crystal": {"space_group": "I4_1/amd", "a_b_c_Å": {"HSE06": [6.616, 6.616, 5.966], "DD-r²SCAN": [6.585, 6.585, 5.952], "r²SCAN": [6.623, 6.623, 5.988]}, "volume_per_atom_Å3": {"HSE06": 10.88, "DD-r²SCAN": 10.75, "r²SCAN": 10.94}, "bulk_modulus_GPa": {"HSE06": 223, "DD-r²SCAN": 238, "r²SCAN": 223}, "elastic_constants_in_HSE06_GPa": {"C11": 415, "C12": 65, "C13": 156, "C33": 491, "C44": 111, "C66": 50}, "band_gap_eV": {"HSE06": 6.49, "DD-r²SCAN": 7.79, "r²SCAN": 5.24}, "gap_under_pressure_meV_per_GPa": {"HSE06": 27.5, "DD-r²SCAN": 26.8, "r²SCAN": 27.6}, "dipole_to_add_per_unit_charge_for_the_conduction_band_in_HSE06_eV": [6.3, 6.3, 5.6, 0.0, 0.0, 0.0]}, "states": [{"charge": 1, "net_spin_μB": 1, "structure_in_HSE06": {"point_group_within_0.04_Å": "m", "in_words": "One F has 1 Si at 1.65 Å and 1 Zr at 2.34 Å, and lies 0.23 Å from a site of O, which in the perfect crystal has 3 neighbours at a mean 2.01 Å. One N has 1 Si at 1.74 Å and 2 Zr at 2.21 to 2.29 Å, and lies on a site of O, which in the perfect crystal has 3 neighbours at a mean 2.01 Å. The largest moments, in μB, are 0.75 on N.", "nearest_atoms_Å": ["N 0.00 -0.43 -1.23", "F 0.00 0.44 1.22", "Si 0.00 1.79 2.15", "Si 0.00 -1.71 -2.40", "Zr 0.00 1.77 -1.01", "Zr 0.00 -1.82 0.59"]}, "Bader_charges_and_volumes_in_HSE06": "F -0.89 e and 11.8 Å³; N -1.44 e and 14.6 Å³; the perfect host's O -1.53 e and 13.3 Å³; the perfect host's Si +3.30 e and 2.8 Å³; the perfect host's Zr +2.81 e and 9.5 Å³", "elastic_dipole_eV": {"HSE06": [-0.4, 10.9, 6.3, -0.3, 0.0, 0.0], "DD-r²SCAN": [-0.2, 11.4, 6.0, -0.3, 0.0, 0.0], "r²SCAN": [-0.1, 10.4, 5.6, -0.2, 0.0, 0.0]}, "relaxation_volume_Å3": {"HSE06": 3.9, "DD-r²SCAN": 3.8, "r²SCAN": 3.8}, "relaxation_volume_with_the_Fermi_level_at_the_conduction_band_Å3": {"HSE06": 8.3, "DD-r²SCAN": 8.1, "r²SCAN": 8.2}, "slopes_of_the_formation_energy": {"meV_per_%_of_biaxial_strain": {"(0 0 1)": {"HSE06": -66, "DD-r²SCAN": -75, "r²SCAN": -68}}, "meV_per_%_of_strain_under_uniaxial_stress": {"[1 0 0]": {"HSE06": 27, "DD-r²SCAN": 26, "r²SCAN": 23}, "[0 1 0]": {"HSE06": -90, "DD-r²SCAN": -97, "r²SCAN": -87}}}}, {"charge": 0, "net_spin_μB": 0, "structure_in_HSE06": {"point_group_within_0.1_Å": "m", "in_words": "One N has 1 Si at 1.62 Å and 2 Zr at 2.08 to 2.13 Å, and lies on a site of O, which in the perfect crystal has 3 neighbours at a mean 2.01 Å. One F has 1 Si at 1.70 Å and 1 Zr at 2.25 Å, and lies 0.23 Å from a site of O, which in the perfect crystal has 3 neighbours at a mean 2.01 Å.", "nearest_atoms_Å": ["F 0.00 -1.24 0.17", "N 0.00 1.24 -0.17", "Si 0.00 0.19 1.08", "Zr 0.00 3.29 -0.49", "Zr 0.00 0.16 -2.00", "Zr 0.00 -3.40 -0.47"]}, "Bader_charges_and_volumes_in_HSE06": "N -1.99 e and 15.1 Å³; F -0.88 e and 11.8 Å³", "elastic_dipole_eV": {"HSE06": [1.9, 6.7, 5.5, -3.0, 0.0, 0.0], "DD-r²SCAN": [2.0, 6.7, 5.5, -3.1, 0.0, 0.0], "r²SCAN": [2.0, 6.4, 5.2, -2.9, 0.0, 0.0]}, "relaxation_volume_Å3": {"HSE06": 3.3, "DD-r²SCAN": 3.1, "r²SCAN": 3.1}, "slopes_of_the_formation_energy": {"meV_per_%_of_biaxial_strain": {"(0 0 1)": {"HSE06": -51, "DD-r²SCAN": -52, "r²SCAN": -50}}, "meV_per_%_of_strain_under_uniaxial_stress": {"[1 0 0]": {"HSE06": 0, "DD-r²SCAN": 0, "r²SCAN": -1}, "[0 1 0]": {"HSE06": -49, "DD-r²SCAN": -50, "r²SCAN": -47}}}}], "levels": [{"transition": "(+1/0)", "notes": ["These charges' lowest forms are different centres, on unlike sites, along unlike axes or with their parts exchanged. So this level and its shifts hold only if the defect can move from one to the other."], "above_the_valence_band_eV": {"HSE06": 2.09, "DD-r²SCAN": 2.87, "r²SCAN": 1.3}, "growth_of_its_distance_from_the_valence_band_meV_per_GPa": {"HSE06": -4, "DD-r²SCAN": -5, "r²SCAN": -4}, "growth_of_its_distance_from_the_conduction_band_meV_per_GPa": {"HSE06": 32, "DD-r²SCAN": 31, "r²SCAN": 31}}], "agreement_of_the_methods": "Each of the defect's volumes and slopes has 3 methods. Of the 10 that aren't close to zero, they agree on every sign, and their range is a median 5% of the largest size. They agree on the order of the charges' volumes.", "series_in_HSE06": {"hydrostatic_pressure": {"volume_change_%": [-1.5, 0.0, 1.5], "pressure_GPa": [3.49, 0.0, -3.21], "band_gap_eV": [6.585, 6.493, 6.4], "charge_+1": {"change_in_formation_energy_meV": [83, 0, -82], "the_same_at_the_conduction_band_meV": [175, 0, -175], "mean_distance_from_F_to_its_1_nearest_Si_Å": [1.646, 1.649, 1.651], "mean_distance_from_N_to_its_1_nearest_Si_Å": [1.727, 1.735, 1.743]}, "charge_0": {"change_in_formation_energy_meV": [68, 0, -69], "mean_distance_from_N_to_its_1_nearest_Si_Å": [1.617, 1.623, 1.63], "mean_distance_from_F_to_its_1_nearest_Si_Å": [1.695, 1.699, 1.702]}, "(+1/0)_between_different_centres_above_the_valence_band_eV": [2.073, 2.089, 2.102]}, "biaxial_strain_on_(0 0 1)": {"strain_%": [-2.0, -1.0, 0.0, 1.0, 2.0], "stress_GPa": [-8.5, -4.03, 0.0, 3.61, 6.8], "volume_change_per_unit_strain": 1.37, "band_gap_eV": [6.677, 6.583, 6.493, 6.401, 6.307], "rise_of_the_valence_top_beyond_its_mean_slope_meV": [0, 2, 0, 2, 7], "charge_+1": {"change_in_formation_energy_meV": [144, 72, 0, -61, -112], "the_same_at_the_conduction_band_meV": [327, 161, 0, -153, -299], "mean_distance_from_F_to_its_1_nearest_Si_Å": [1.645, 1.648, 1.649, 1.649, 1.649], "mean_distance_from_N_to_its_1_nearest_Si_Å": [1.724, 1.73, 1.735, 1.739, 1.743]}, "charge_0": {"change_in_formation_energy_meV": [101, 51, 0, -51, -102], "mean_distance_from_N_to_its_1_nearest_Si_Å": [1.616, 1.62, 1.623, 1.627, 1.63], "mean_distance_from_F_to_its_1_nearest_Si_Å": [1.693, 1.697, 1.699, 1.7, 1.7]}, "(+1/0)_between_different_centres_above_the_valence_band_eV": [2.047, 2.068, 2.089, 2.099, 2.099]}, "uniaxial_stress_along_[1 0 0]_unless_another_is_named": {"strain_%": [-1.0, 0.0, 1.0], "stress_GPa": [-3.79, 0.0, 3.49], "volume_change_per_unit_strain": 0.65, "band_gap_eV": [6.536, 6.493, 6.449], "charge_+1": {"direction": ["[1 0 0]", null, "[0 1 0]"], "change_in_formation_energy_meV": [-26, 0, -90], "the_same_at_the_conduction_band_meV": [16, 0, -134], "mean_distance_from_F_to_its_1_nearest_Si_Å": [1.646, 1.649, 1.647], "mean_distance_from_N_to_its_1_nearest_Si_Å": [1.734, 1.735, 1.738]}, "charge_0": {"direction": ["[1 0 0]", null, "[0 1 0]"], "change_in_formation_energy_meV": [-1, 0, -50], "mean_distance_from_N_to_its_1_nearest_Si_Å": [1.622, 1.623, 1.625], "mean_distance_from_F_to_its_1_nearest_Si_Å": [1.696, 1.699, 1.698]}, "(+1/0)_between_different_centres_above_the_valence_band_eV": [2.115, 2.089, 2.128]}}, "run_times": ["HSE06 relaxation and search for lower states of the perfect supercell, in the DFT code (180 atoms): 40 s on one H100.", "HSE06 relaxation and search for lower states, in the DFT code, 2 runs (180 atoms): 35 to 48 s each on one H100.", "HSE06 relaxations and searches for lower states under strain of the perfect supercell, in the DFT code, 4 runs (180 atoms): 57 to 122 s each on one H200.", "HSE06 relaxations and searches for lower states under strain, in the DFT code, 2 runs (180 atoms): 212 to 265 s each on one H100.", "DD-r²SCAN relaxation and search for lower states of the perfect supercell, in the DFT code (180 atoms): 60 s on one H100.", "DD-r²SCAN relaxation and search for lower states, in the DFT code, 2 runs (180 atoms): 52 to 55 s each on one H100.", "r²SCAN relaxation and search for lower states of the perfect supercell, in the DFT code (180 atoms): 416 s on 8 vCPUs (AMD EPYC).", "r²SCAN relaxation and search for lower states, in the DFT code, 2 runs (180 atoms): 286 to 505 s each on 8 vCPUs (AMD EPYC 9755)."]}